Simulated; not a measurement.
{"reaction": "MoOF4 + Si(OCH3)(OSiH3)3 → MoO(OSi(OSiH3)3)F3 + CH3F", "site": "Si(OCH3)(OSiH3)3 stands for a methoxy group. The surface is silica.", "what": "Exchange. It breaks Mo–F and C–O, and makes Mo–O and C–F.", "about": "In area-selective deposition, unwanted growth often starts at a few sites or flaws of the surface that should stay bare. This is one first reaction at such a site, of a precursor, a fragment of one, an inhibitor, a co-reactant or a by-product. The second reactant is a small molecule that stands for one site of a surface, and its other groups only cap the bonds that would go on into the solid. It's free in the gas, so it lacks the solid's stiffness, crowding and neighbouring sites, and a cap that bends round and binds can set a value or a trend. Each molecule is taken as a monomer, though some dimerise, as many of Al's do. The entropies and rates are those of two free molecules, so they don't give a chance of sticking to a surface. The reaction was listed by rule, so the same pair may react faster in another way, and its molecules may never have been made. A complex may be held by a cap, and needn't be the lowest. Formulas show which atoms were joined at the start, and no multiple bonds.", "method": {"program": "PySCF 2.15.1, in Gaussian basis sets with density fitting. Elements beyond Kr have scalar-relativistic core potentials, and lighter ones no relativity.", "search": "The learned potential OrbMol-v2 searched each molecule's shapes, conformers and spins. It sought the path from random guesses with the bonds half made, and by drawing the free molecules together, and followed each saddle down on both sides. Isomers of one complex are taken to interconvert freely.", "structures": "The lowest few forms of each molecule and the lowest path's saddles were relaxed in ωB97X-D3(BJ), in def2-TZVP with def2-SVP on C and H. So were that path's intermediates, and the reactants' complex and the deepest one where the potential binds them by over 34 kJ/mol, in one whole spin. That functional also gave the harmonic vibrations (by finite differences), the dipoles, the Mayer bond orders and the Hirshfeld charges, whose free atoms are spherical, spin-restricted Hartree–Fock ones.", "energies": "Single points on those structures in def2-TZVPD, with no counterpoise correction. ωB97M-V is the main method, and each molecule has the spin that is lowest in it. Open shells are unrestricted, and so is a singlet saddle, pair's complex or molecule with a partly filled d shell, where ωB97X-D3(BJ) finds that lower. Those states were tested for stability only in that functional, from which the others start. The d⁰ molecules of Cr, Ru and Os were tested too, unless a doubt says otherwise, but are taken as open shells only where all four functionals prefer that by 8 kJ/mol or more, since exact exchange favours it. Other singlet molecules are restricted and untested. r²SCAN has no exact exchange, and usually puts barriers too low. Spin–orbit coupling is left out, but for the levels of free O, OH and halogen atoms, which are from separate first-order PBE0 runs in our DFT code.", "thermal_terms": "Ideal gases at 1 bar, of rigid rotors with unscaled harmonic vibrations, each in one conformer. The entropy of modes under about 100 cm⁻¹ is damped by Grimme's formula. All the methods share these terms.", "rates": "Transition-state theory from the free reactants over each saddle, with Eckart's tunnelling. That is in series with their meeting, as hard spheres 5 Å across, and with the products' parting, by detailed balance with such a meeting (or for a single product, with its falling apart at kT/h). They're forward rates, in the limit of high pressure, with any complex in a steady state. An error of 10 kJ/mol changes one eightfold at 300 °C. The shared entropies' error can be tenfold too, and isn't in the spread."}, "known_errors": ["Against measurements on small molecules, ωB97M-V missed three of our five marks. Its reaction enthalpies are off by 7 kJ/mol on average (8%) in 27 cases with no transition metal, which passed, and by 20 (24%) in 14 with one, which missed. Its 16 rates of abstraction are off threefold on average, which passed. Its 12 other rates are off twentyfold, and their changes between like cases by 106%, which missed. The worst are its only two of transition metals: Ti(NMe2)4 with NH3 is ten million times too slow, for no known reason, and Fe(CO)4 with H2, which changes spin, 20,000 times too fast. Its 20 activation energies are off by 7 kJ/mol (42%), which missed. In that order CCSD(T), which lacks that Ti case, is off by 6%, 16%, elevenfold, eightfold and 21%. Four more cases have no calculated rate. Nearly all the rates are of silanes and germanes, and none is of Mo, W, Ru, Rh or Ir, nor of an exchange between centres, a silylation, an addition to an oxo or a transfer of O.", "In 47 random cases with a rate, most of them small, a separate search from other random starts gave one over ten times higher in 1 (2%), by 300,000 times, and over ten times lower in 2.", "DFT refines only the potential's lowest saddle for a stage, unless that fails. ", "No site's model was checked against a measurement on a surface. So a small difference between two sites may be chance."], "molecules": {"MoOF4": {"spin": "singlet", "reacting_bonds": ["Mo–F 1.84 Å, order 0.90"], "charges_e": ["Mo +1.13"], "dipole_D": 0.24, "symmetry_number": 4}, "Si(OCH3)(OSiH3)3": {"spin": "singlet", "reacting_bonds": ["C–O 1.42 Å, order 0.87"], "charges_e": ["C -0.02"], "dipole_D": 1.13, "symmetry_number": 1}, "MoO(OSi(OSiH3)3)F3": {"spin": "singlet", "reacting_bonds": ["Mo–O 1.84 Å, order 0.98"], "charges_e": ["Mo +1.07"], "dipole_D": 2.33, "symmetry_number": 1}, "CH3F": {"spin": "singlet", "reacting_bonds": ["C–F 1.39 Å, order 0.86"], "charges_e": ["C -0.01"], "dipole_D": 1.96, "symmetry_number": 3}}, "reaction_enthalpy_at_298_K_kJ_mol": {"ωB97M-V": -11.2, "PW6B95-D3(BJ)": -24.3, "PBE0-D3(BJ)": -12.6, "r²SCAN-D4": -9.1, "range": "15.2 kJ/mol, 106% of their mean size", "signs": "agree"}, "of_which_zero_point_kJ_mol": 1.0, "reaction_entropy_at_298_K_J_mol_K": -45.4, "ωB97M-V_reaction_free_energy_at_1_bar_kJ_mol": {"100 °C": 5.3, "200 °C": 9.0, "300 °C": 12.6, "400 °C": 16.2}, "paths": [{"whole_spin": "singlet", "tries": 224, "path": "The lowest found. A lower one may exist.", "stages": [{"saddle_between": "the reactants' complex and the products' complex, by descents on the potential, whose saddle is like this one", "imaginary_mode_cm-1": "618i", "enthalpy_over_the_free_reactants_at_298_K_kJ_mol": {"ωB97M-V": 184.1, "PW6B95-D3(BJ)": 181.2, "PBE0-D3(BJ)": 194.7, "r²SCAN-D4": 173.9, "range": "20.8 kJ/mol, 11% of their mean size", "signs": "agree"}, "of_which_zero_point_kJ_mol": -2.3, "entropy_at_298_K_J_mol_K": -198.9, "parting": ["Mo–F 2.05 Å, order 0.42", "C–O 2.12 Å, order 0.25"], "forming": ["Mo–O 1.97 Å, order 0.60", "C–F 2.04 Å, order 0.26"], "charge_on_the_first_reactants_atoms_e": -0.2, "structure_Å": "Mo 0.00 0.00 0.00; F 0.22 -0.34 -1.79; F -0.76 -1.88 0.31; F -1.78 0.41 -0.32; F 1.63 -0.84 0.32; O 0.54 1.55 0.20; C -1.56 -1.95 2.18; H -2.48 -1.52 1.78; H -1.32 -2.97 1.89; H -1.25 -1.65 3.18; O -0.43 -0.18 1.91; Si -0.05 0.86 3.12; O -0.81 2.27 2.96; Si -0.71 3.71 2.16; H -1.44 3.62 0.88; H -1.34 4.73 3.03; H 0.71 4.07 1.93; O -0.60 0.13 4.47; Si -1.03 0.71 5.95; H -0.94 -0.41 6.92; H -0.11 1.81 6.35; H -2.42 1.22 5.90; O 1.54 1.09 3.18; Si 2.97 0.28 3.05; H 2.72 -1.18 3.07; H 3.80 0.65 4.23; H 3.66 0.68 1.80"}], "lowest_complexes_found": [{"what": "the reactants' complex", "enthalpy_over_the_free_reactants_at_298_K_kJ_mol": {"ωB97M-V": -79.2, "PW6B95-D3(BJ)": -79.3, "PBE0-D3(BJ)": -68.9, "r²SCAN-D4": -74.2, "range": "10.4 kJ/mol, 14% of their mean size", "signs": "agree"}, "entropy_at_298_K_J_mol_K": -200.9, "parting": ["Mo–F 1.85 Å, order 0.91", "C–O 1.44 Å, order 0.82"], "forming": ["Mo–O 2.39 Å, order 0.22", "C–F 2.91 Å, order 0.00"], "charge_on_the_first_reactants_atoms_e": -0.04}]}], "rates": {"°C": [100, 200, 300, 400], "log10_rate_constant_cm3_per_molecule_and_s": {"ωB97M-V": [-42.5, -36.8, -33.1, -30.4], "PW6B95-D3(BJ)": [-42.1, -36.5, -32.8, -30.2], "PBE0-D3(BJ)": [-43.9, -38.0, -34.1, -31.3], "r²SCAN-D4": [-41.0, -35.7, -32.2, -29.7], "range": [2.9, 2.3, 1.9, 1.6]}, "ωB97M-V_log10_chance_per_collision": [-32.8, -27.2, -23.5, -20.9], "ωB97M-V_limited_at_300_°C_by": "a saddle", "ωB97M-V_tunnelling_factor_at_the_highest_saddle": [1.3, 1.2, 1.1, 1.1]}, "doubts": ["Some of these results are doubtful; see the notes after them."], "notes_on_the_results": {"doubts": ["In the product the new group has bent back and binds the metal again (Mo–H 2.51 Å, order 0.13), which lowers its enthalpy and entropy. A surface may not allow that, unless it's by a neighbouring group of the site itself."]}, "run_times": ["search over shapes, conformers and spins, with the learned potential OrbMol-v2, 4 runs (5 to 22 atoms): 13 to 102 s each on 4 vCPUs (AMD EPYC, Intel Xeon).", "ωB97X-D3(BJ) relaxations and vibrations, and single points in four functionals, in PySCF (6 atoms): 175 s on 8 vCPUs (AMD EPYC).", "ωB97X-D3(BJ) relaxations and vibrations, and single points in four functionals, in PySCF (21 atoms): 1,387 s on 16 vCPUs (AMD EPYC).", "ωB97X-D3(BJ) relaxations and vibrations, and single points in four functionals, in PySCF (22 atoms): 4,769 s on 32 vCPUs (AMD EPYC).", "ωB97X-D3(BJ) relaxations and vibrations, and single points in four functionals, in PySCF (5 atoms): 24 s on 4 vCPUs (AMD EPYC).", "search for a reaction's path, with the learned potential OrbMol-v2, 2 runs (27 atoms): 1,434 to 1,502 s each on 16 vCPUs (AMD EPYC).", "ωB97X-D3(BJ) saddle search and vibrations, and single points in four functionals, in PySCF (27 atoms): 4,763 s on 32 vCPUs (AMD EPYC).", "ωB97X-D3(BJ) relaxation of a complex, its vibrations, and single points in four functionals, in PySCF (27 atoms): 6,215 s on 32 vCPUs (AMD EPYC)."]}